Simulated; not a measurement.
{"material": "Cmcm ZrSi₂(001) on F-43m SiC(110)", "family": "metals on semiconductors and insulators", "design": {"substrate": "SiC", "film": "ZrSi2", "fit": 1}, "method": "One abrupt interface between two stoichiometric slabs in vacuum, at 0 K, with the film strained to the substrate. Indices are on the axes of each space group's standard setting. Each crystal was relaxed beforehand in r²SCAN+rVV10 in VASP. The learned potential PET-MAD ranked its faces and endings, and with D3 chose the arrangement, and but for magnetic metals and some other magnets set the film's thinning and inner displacements and each slab's far face, which DFT holds as they are. r²SCAN+rVV10 in our DFT code (PAW, 480 eV, dipole correction) relaxed up to 6 Å on each side of the interface, and the same atoms of each slab alone, for up to three pairs of endings. The values are those of the pair with the highest work of separation less the cost of its two cuts, which is the potential's less what the bare slabs gain in DFT. Band edges are those of the unstrained bulk crystals in HSE06, plus any spin–orbit shift from r²SCAN in VASP, lined up by the atoms' potentials in each slab's middle, and followed to the interface along any field there.", "check_against_measurements": {"summary": "The barriers were compared with published measurements on 249 pairs, whatever face was measured and with a pair's two barriers related by its measured gap, and were 0.45 eV off for electrons and 0.53 for holes (root mean square), with the largest misses on wide gaps. Their differences between two substrates under one metal beat predicting none, though for electrons only narrowly without the gaps of over 5 eV, but those between two metals on one substrate didn't: they were 0.44 eV off against 0.38, though 70% of those measured at 0.2 eV or more had the right sign. The works were compared with those of 62 pairs, mostly from liquid drops on ceramics or glass and then raised by 28% (the median by which the solid metals' calculated surface energies exceed their liquids' measured surface tensions), and were 0.76 J/m² too high on average, most of all on nitrides, SiC and diamond, and their differences were worse than predicting none (1.04 against 0.54 J/m²). The dipole is unchecked. Where two metals' barriers were calculated to differ by 0.65 eV or more, the measured difference was typically a third of that, so a ranking of metals is the calculation's, and may not hold in real contacts. The 25 electron barriers that were calculated at 0.6 eV or less, with 1.5 eV or more for holes, were 0.5 eV too low on average. About a fifth of the library was added after this comparison: most of its magnets, ordered alloys and semimetals, every crystal of over 24 atoms, and those with Pr, Nd or a noble gas. Eleven electron barriers with those metals, seven of them Cr's, were then 0.77 eV off, or 0.43 without Cr on BN, which was 2.2 eV too low. Three more were stopped unfinished.", "properties": {"electron barrier": {"bar": "missed, with an error in a change of substrate of 0.63 eV, against a bar of 0.40 and 1.31 for predicting no change", "least_change_taken_as_resolved": "0.65 eV"}, "hole barrier": {"bar": "missed, with an error in a change of substrate of 0.80 eV, against a bar of 0.40 and 1.71 for predicting no change", "least_change_taken_as_resolved": "0.8 eV"}}, "failed": {"a barrier's change between two metals on one substrate": "an error of 0.44 eV, against a bar of 0.40 and 0.38 for predicting no change", "work of separation": "an error in a change of 1.04 J/m², against a bar of 0.45 and 0.54 for predicting no change"}}, "known_limit": "Against measurements of liquid metals on crystals with a gap, this method's works of separation did worse than predicting no change. They are those of ideal, clean faces, and can be many times the measured ones, above all on diamond, SiC and nitrides. Our DFT code often warns that a k-mesh, which is shifted off Γ, lacks the crystal's symmetry. For 107 bulk crystals with that warning, the HSE06 gaps were within 0.1 eV of VASP's. Its effect on the slabs is untested.", "warnings": ["Nothing tests how far the two crystals would react in time, or whether this interface could be grown. Other faces, endings or oxygen contents can give very different values."], "caution": "Some of these results are doubtful; see the notes after them.", "substrate": {"formula": "SiC", "space_group": "F-43m", "lattice_lengths_A": [4.35, 4.35, 4.35], "face": "(110)", "cells_in_the_ending": 1, "outer_planes_before_relaxing": "SiC, SiC at 1.5 Å", "on_the_relaxed_bare_face": "each element's outermost atom lies at a depth of 0.0 Å for C and 0.2 Å for Si", "hse06_gap_eV": 2.22, "r2scan_rvv10_gap_without_spin_orbit_coupling_eV": 1.68, "spin_orbit_coupling_included": false, "bare_ionisation_energy_eV": 6.72, "bare_electron_affinity_eV": 4.49}, "film": {"formula": "ZrSi2", "space_group": "Cmcm", "lattice_lengths_A": [3.682, 14.811, 3.664], "face": "(001)", "cells_in_the_ending": 1, "outer_planes_before_relaxing": "ZrSi₂, ZrSi₂ at 1.8 Å", "on_the_relaxed_bare_face": "each element's outermost atom lies at a depth of 0.0 Å for Si and 0.2 Å for Zr", "note": "The lattice lengths are the unstrained crystal's, and the bare levels the strained film's.", "bare_work_function_eV": 4.45}, "fit": "3 cells of ZrSi₂(001) on 6 of SiC(110), with [3-10] along [1-1-4], in 80.3 Å² and 207 atoms; the film is strained by +1.8% and −3.5% in the plane and +0.9% along its normal", "values": {"electron_barrier_eV": 0.52, "hole_barrier_eV": 1.71, "work_of_separation_J_per_m2": 2.65, "shortest_distance_across_A": 1.89, "interface_dipole_eV": -0.56}, "standard_errors": {}, "definitions": {"electron_barrier_eV": "The substrate's conduction edge less the Fermi level.", "hole_barrier_eV": "The Fermi level less the substrate's valence edge.", "work_of_separation_J_per_m2": "The energy to part the interface into two relaxed slabs, with the film still strained.", "shortest_distance_across_A": "The shortest distance between an atom of the substrate and one of the film.", "interface_dipole_eV": "How far joining raises the film's levels against the substrate's, from where a common vacuum level puts them."}, "search": ["the learned potential PET-MAD, with D3's dispersion, relaxed 32 placings, and has a work of separation of 2.84 J/m² for this one", "SiC ends, before relaxing and in one cell of its face, in SiC, SiC at 1.5 Å", "ZrSi₂ ends, before relaxing and in one cell of its face, in ZrSi₂, ZrSi₂ at 1.8 Å"], "other_endings": [], "bonding": "shortest distance across 1.89 Å (Si–C, the film's atom first); contacts within 1.17 times their covalent radii and 0.7 Å of both atoms' shortest: Si–C 3.7 per nm² at 1.89–1.96 Å, Zr–C 3.7 per nm² at 2.23–2.68 Å, Si–Si 2.5 per nm² at 2.32–2.34 Å, Zr–Si 6.2 per nm² at 2.55–3.00 Å", "structure": {"cell_A": [[3.076, 8.701, 0.0], [-9.228, 0.0, 0.0], [0.0, 0.0, 43.2]], "symbols": "Si C Si C Si C Si C Si C Si C Si C Si C Si C Si C Si C Si C Si C Si C Si C Si C Si C Si C Si C Si C Si C Si C Si C Si C Si C Si C Si C Si C Si C Si C Si C Si C Si C Si C Si C Si C Si C Si C Si C Si C Si C Si C Si C Si C Si C Si C Si C Si C Si C Si C Si C Si C Si C Si C Si C Si C Si C Si C Si C Si C Si C Si C Si C Si C Si C Si C Si C Si C Si C Si C Si C Si C Zr Si Si Zr Si Si Zr Si Si Zr Si Si Zr Si Si Zr Si Si Zr Si Si Zr Si Si Zr Si Si Zr Si Si Zr Si Si Zr Si Si Zr Si Si Zr Si Si Zr Si Si Zr Si Si Zr Si Si Zr Si Si Zr Si Si Zr Si Si Zr Si Si", "substrate_atoms": 144, "positions_from_the_learned_potential_A": [[-4.62, 1.95, 6.78], [-6.15, 1.13, 6.55], [-6.15, 0.0, 8.02], [-4.62, 3.29, 8.05], [-4.62, 2.17, 9.62], [-6.15, 1.08, 9.6], [-6.15, 0.0, 11.14], [-4.62, 3.27, 11.14], [-4.61, 2.18, 12.68], [-6.15, 1.09, 12.68], [-6.15, 0.0, 14.22], [-4.61, 3.26, 14.22], [-4.61, 2.18, 15.75], [-6.15, 1.09, 15.75], [-6.15, 0.0, 17.29], [-4.61, 3.26, 17.29], [-4.61, 2.17, 18.8], [-6.15, 1.08, 18.82], [-3.08, 8.67, 20.34], [-4.62, 3.28, 20.3], [-4.61, 2.14, 21.76], [-6.16, 1.09, 21.83], [-6.19, 0.01, 23.34], [-4.57, 3.17, 23.24], [-4.62, 6.3, 6.78], [-6.15, 5.48, 6.55], [-6.15, 4.35, 8.02], [-4.62, 7.64, 8.05], [-4.62, 6.52, 9.62], [-6.15, 5.43, 9.6], [-6.15, 4.35, 11.14], [-4.62, 7.62, 11.14], [-4.61, 6.53, 12.68], [-6.15, 5.44, 12.68], [-6.15, 4.35, 14.22], [-4.61, 7.61, 14.22], [-4.61, 6.53, 15.75], [-6.15, 5.44, 15.75], [-6.15, 4.35, 17.29], [-4.61, 7.61, 17.29], [-4.62, 6.52, 18.82], [-6.16, 5.44, 18.83], [-6.16, 4.36, 20.36], [-4.63, 7.6, 20.35], [-4.63, 6.53, 21.9], [-6.17, 5.43, 21.94], [-6.09, 4.24, 23.4], [-4.64, 7.65, 23.34], [-1.54, 1.95, 6.78], [-3.08, 1.13, 6.55], [-3.08, 0.0, 8.02], [-1.54, 3.29, 8.05], [-1.54, 2.17, 9.62], [-3.08, 1.08, 9.6], [-3.08, 0.0, 11.14], [-1.54, 3.27, 11.14], [-1.54, 2.18, 12.68], [-3.08, 1.09, 12.68], [-3.08, 0.0, 14.22], [-1.54, 3.26, 14.22], [-1.54, 2.18, 15.75], [-3.08, 1.09, 15.75], [-3.08, 0.0, 17.29], [-1.54, 3.26, 17.29], [-1.54, 2.18, 18.84], [-3.07, 1.08, 18.83], [0.02, 8.68, 20.36], [-1.54, 3.28, 20.38], [-1.55, 2.21, 21.95], [-3.07, 1.11, 21.85], [-3.16, 0.14, 23.46], [-1.52, 3.26, 23.54], [-1.54, 6.3, 6.78], [-3.08, 5.48, 6.55], [-3.08, 4.35, 8.02], [-1.54, 7.64, 8.05], [-1.54, 6.52, 9.62], [-3.08, 5.43, 9.6], [-3.08, 4.35, 11.14], [-1.54, 7.62, 11.14], [-1.54, 6.53, 12.68], [-3.08, 5.44, 12.68], [-3.08, 4.35, 14.22], [-1.54, 7.61, 14.22], [-1.54, 6.53, 15.75], [-3.08, 5.44, 15.75], [-3.08, 4.35, 17.29], [-1.54, 7.61, 17.29], [-1.53, 6.53, 18.84], [-3.07, 5.45, 18.81], [-3.07, 4.36, 20.32], [-1.52, 7.6, 20.4], [-1.53, 6.53, 21.98], [-3.07, 5.47, 21.85], [-3.11, 4.28, 23.25], [-1.55, 7.7, 23.49], [-7.69, 1.95, 6.78], [-0.0, 1.13, 6.55], [-0.0, 0.0, 8.02], [-7.69, 3.29, 8.05], [-7.69, 2.17, 9.62], [-0.0, 1.08, 9.6], [-0.0, 0.0, 11.14], [-7.69, 3.27, 11.14], [-7.69, 2.18, 12.68], [0.0, 1.09, 12.68], [-9.23, 0.0, 14.22], [-7.69, 3.26, 14.22], [-7.69, 2.18, 15.75], [0.0, 1.09, 15.75], [-9.23, 0.0, 17.29], [-7.69, 3.26, 17.29], [-7.69, 2.18, 18.83], [-0.0, 1.09, 18.83], [3.07, 8.7, 20.36], [-7.69, 3.27, 20.38], [-7.68, 2.16, 21.9], [-0.01, 1.14, 21.87], [-0.02, 0.0, 23.37], [-7.61, 3.11, 23.55], [1.53, 6.3, 6.78], [-0.0, 5.48, 6.55], [-0.0, 4.35, 8.02], [1.54, 7.64, 8.05], [1.54, 6.52, 9.62], [-0.0, 5.43, 9.6], [-0.0, 4.35, 11.14], [1.54, 7.62, 11.14], [1.54, 6.53, 12.68], [0.0, 5.44, 12.68], [0.0, 4.35, 14.22], [1.54, 7.61, 14.22], [1.54, 6.53, 15.75], [0.0, 5.44, 15.75], [0.0, 4.35, 17.29], [1.54, 7.61, 17.29], [1.54, 6.53, 18.84], [0.0, 5.44, 18.84], [-0.0, 4.36, 20.39], [1.55, 7.6, 20.39], [1.52, 6.53, 21.97], [0.02, 5.43, 21.98], [0.06, 4.27, 23.48], [1.46, 7.72, 23.42], [-0.38, 1.99, 36.39], [-5.2, 5.12, 36.65], [0.32, 4.66, 36.36], [-7.09, 5.95, 34.71], [-2.15, 2.92, 34.63], [-7.85, 3.24, 34.67], [-0.38, 2.0, 32.78], [-5.43, 4.96, 32.8], [0.37, 4.7, 32.77], [-7.11, 5.94, 30.96], [-2.1, 2.96, 30.96], [-7.86, 3.23, 30.95], [-0.37, 2.01, 29.14], [-5.38, 4.96, 29.13], [0.38, 4.69, 29.13], [-7.06, 5.98, 27.34], [-2.18, 2.75, 27.24], [-7.83, 3.23, 27.23], [-0.33, 2.05, 25.4], [-5.21, 5.16, 25.33], [0.42, 4.88, 25.69], [-4.48, 7.79, 36.39], [-3.15, 2.22, 36.65], [-6.86, 1.76, 36.36], [-5.04, 3.05, 34.71], [-0.1, 0.02, 34.63], [-5.8, 0.34, 34.67], [-4.48, 7.8, 32.78], [-3.37, 2.06, 32.8], [-6.8, 1.8, 32.77], [-5.06, 3.04, 30.96], [-0.05, 0.06, 30.96], [-5.81, 0.33, 30.95], [-4.51, 7.81, 29.11], [-3.36, 2.03, 29.11], [-6.8, 1.8, 29.09], [-5.05, 3.03, 27.23], [-0.2, 0.09, 27.26], [-5.8, 0.32, 27.26], [-4.58, 7.87, 25.57], [-4.27, 2.13, 24.79], [-6.79, 1.86, 25.13], [-2.43, 4.89, 36.39], [1.98, 8.02, 36.65], [-1.73, 7.56, 36.36], [-2.99, 0.15, 34.71], [-4.2, 5.82, 34.63], [-0.68, 6.14, 34.67], [-2.43, 4.9, 32.78], [1.75, 7.86, 32.8], [-1.68, 7.6, 32.77], [-3.01, 0.14, 30.96], [-4.15, 5.86, 30.96], [-0.68, 6.13, 30.95], [-2.43, 4.86, 29.11], [1.74, 7.91, 29.11], [-1.72, 7.63, 29.11], [-3.04, 0.12, 27.17], [-4.16, 5.83, 27.31], [-0.69, 6.16, 27.33], [-2.34, 4.73, 25.66], [1.72, 7.66, 25.29], [-1.79, 7.4, 25.42]], "relaxed_positions_A": [[-4.62, 1.95, 6.78], [-6.15, 1.13, 6.55], [-6.15, 0.0, 8.02], [-4.62, 3.29, 8.05], [-4.62, 2.17, 9.62], [-6.15, 1.08, 9.6], [-6.15, 0.0, 11.14], [-4.62, 3.27, 11.14], [-4.61, 2.18, 12.68], [-6.15, 1.09, 12.68], [-6.15, 0.0, 14.22], [-4.61, 3.26, 14.22], [-4.61, 2.18, 15.75], [-6.15, 1.09, 15.75], [-6.15, 0.0, 17.29], [-4.61, 3.26, 17.29], [-4.62, 2.17, 18.81], [-6.15, 1.08, 18.83], [-3.08, 8.67, 20.35], [-4.62, 3.28, 20.31], [-4.61, 2.14, 21.78], [-6.15, 1.09, 21.84], [-6.16, 0.02, 23.36], [-4.58, 3.15, 23.28], [-4.62, 6.3, 6.78], [-6.15, 5.48, 6.55], [-6.15, 4.35, 8.02], [-4.62, 7.64, 8.05], [-4.62, 6.52, 9.62], [-6.15, 5.43, 9.6], [-6.15, 4.35, 11.14], [-4.62, 7.62, 11.14], [-4.61, 6.53, 12.68], [-6.15, 5.44, 12.68], [-6.15, 4.35, 14.22], [-4.61, 7.61, 14.22], [-4.61, 6.53, 15.75], [-6.15, 5.44, 15.75], [-6.15, 4.35, 17.29], [-4.61, 7.61, 17.29], [-4.62, 6.53, 18.82], [-6.16, 5.44, 18.83], [-6.16, 4.36, 20.37], [-4.63, 7.6, 20.36], [-4.62, 6.53, 21.92], [-6.16, 5.43, 21.95], [-6.09, 4.24, 23.42], [-4.62, 7.67, 23.35], [-1.54, 1.95, 6.78], [-3.08, 1.13, 6.55], [-3.08, 0.0, 8.02], [-1.54, 3.29, 8.05], [-1.54, 2.17, 9.62], [-3.08, 1.08, 9.6], [-3.08, 0.0, 11.14], [-1.54, 3.27, 11.14], [-1.54, 2.18, 12.68], [-3.08, 1.09, 12.68], [-3.08, 0.0, 14.22], [-1.54, 3.26, 14.22], [-1.54, 2.18, 15.75], [-3.08, 1.09, 15.75], [-3.08, 0.0, 17.29], [-1.54, 3.26, 17.29], [-1.54, 2.18, 18.84], [-3.07, 1.08, 18.83], [0.02, 8.68, 20.37], [-1.54, 3.28, 20.39], [-1.55, 2.21, 21.97], [-3.07, 1.11, 21.86], [-3.17, 0.12, 23.46], [-1.54, 3.25, 23.58], [-1.54, 6.3, 6.78], [-3.08, 5.48, 6.55], [-3.08, 4.35, 8.02], [-1.54, 7.64, 8.05], [-1.54, 6.52, 9.62], [-3.08, 5.43, 9.6], [-3.08, 4.35, 11.14], [-1.54, 7.62, 11.14], [-1.54, 6.53, 12.68], [-3.08, 5.44, 12.68], [-3.08, 4.35, 14.22], [-1.54, 7.61, 14.22], [-1.54, 6.53, 15.75], [-3.08, 5.44, 15.75], [-3.08, 4.35, 17.29], [-1.54, 7.61, 17.29], [-1.53, 6.53, 18.84], [-3.07, 5.45, 18.81], [-3.08, 4.36, 20.33], [-1.53, 7.6, 20.4], [-1.54, 6.51, 21.98], [-3.08, 5.45, 21.86], [-3.13, 4.29, 23.29], [-1.55, 7.67, 23.48], [-7.69, 1.95, 6.78], [-0.0, 1.13, 6.55], [-0.0, 0.0, 8.02], [-7.69, 3.29, 8.05], [-7.69, 2.17, 9.62], [-0.0, 1.08, 9.6], [-0.0, 0.0, 11.14], [-7.69, 3.27, 11.14], [-7.69, 2.18, 12.68], [0.0, 1.09, 12.68], [-9.23, 0.0, 14.22], [-7.69, 3.26, 14.22], [-7.69, 2.18, 15.75], [0.0, 1.09, 15.75], [-9.23, 0.0, 17.29], [-7.69, 3.26, 17.29], [-7.69, 2.18, 18.84], [-0.0, 1.09, 18.83], [3.07, 8.7, 20.38], [-7.69, 3.27, 20.39], [-7.68, 2.17, 21.92], [-0.01, 1.15, 21.89], [-0.01, 0.02, 23.39], [-7.62, 3.14, 23.56], [1.53, 6.3, 6.78], [-0.0, 5.48, 6.55], [-0.0, 4.35, 8.02], [1.54, 7.64, 8.05], [1.54, 6.52, 9.62], [-0.0, 5.43, 9.6], [-0.0, 4.35, 11.14], [1.54, 7.62, 11.14], [1.54, 6.53, 12.68], [0.0, 5.44, 12.68], [0.0, 4.35, 14.22], [1.54, 7.61, 14.22], [1.54, 6.53, 15.75], [0.0, 5.44, 15.75], [0.0, 4.35, 17.29], [1.54, 7.61, 17.29], [1.54, 6.53, 18.84], [0.0, 5.44, 18.85], [-0.0, 4.35, 20.4], [1.54, 7.6, 20.4], [1.52, 6.53, 21.98], [0.01, 5.42, 21.98], [0.04, 4.27, 23.5], [1.47, 7.73, 23.44], [-0.35, 2.0, 36.44], [-5.17, 5.12, 36.7], [0.35, 4.67, 36.41], [-7.06, 5.95, 34.76], [-2.12, 2.92, 34.69], [-7.82, 3.24, 34.72], [-0.35, 2.0, 32.84], [-5.4, 4.96, 32.85], [0.4, 4.7, 32.82], [-7.08, 5.94, 31.01], [-2.07, 2.96, 31.01], [-7.83, 3.24, 31.01], [-0.36, 1.99, 29.18], [-5.34, 4.97, 29.17], [0.41, 4.7, 29.16], [-7.03, 5.99, 27.37], [-2.11, 2.8, 27.32], [-7.83, 3.22, 27.27], [-0.34, 2.04, 25.47], [-5.24, 5.08, 25.41], [0.43, 4.86, 25.73], [-4.45, 7.8, 36.44], [-3.12, 2.22, 36.7], [-6.83, 1.77, 36.41], [-5.01, 3.05, 34.76], [-0.07, 0.02, 34.69], [-5.77, 0.34, 34.72], [-4.45, 7.8, 32.84], [-3.34, 2.06, 32.85], [-6.77, 1.8, 32.82], [-5.03, 3.04, 31.01], [-0.02, 0.06, 31.01], [-5.78, 0.34, 31.01], [-4.5, 7.78, 29.16], [-3.32, 2.06, 29.15], [-6.77, 1.8, 29.12], [-5.03, 3.03, 27.25], [-0.19, 0.06, 27.27], [-5.82, 0.33, 27.25], [-4.58, 7.84, 25.57], [-4.39, 2.04, 24.8], [-6.86, 1.87, 25.2], [-2.4, 4.9, 36.44], [2.01, 8.02, 36.7], [-1.7, 7.57, 36.41], [-2.96, 0.15, 34.76], [-4.17, 5.82, 34.69], [-0.65, 6.14, 34.72], [-2.4, 4.9, 32.84], [1.78, 7.86, 32.85], [-1.65, 7.6, 32.82], [-2.98, 0.14, 31.01], [-4.12, 5.86, 31.01], [-0.65, 6.14, 31.01], [-2.41, 4.87, 29.16], [1.8, 7.93, 29.15], [-1.69, 7.66, 29.11], [-3.05, 0.16, 27.12], [-4.12, 5.84, 27.32], [-0.65, 6.16, 27.38], [-2.32, 4.74, 25.67], [1.64, 7.64, 25.32], [-1.73, 7.41, 25.42]], "largest_force_eV_per_A": 0.062}, "notes_on_the_results": {"warnings": ["Alone, the slab of SiC has states deep in its gap, as a face that isn't fully reconstructed does. Its bare levels, the dipole and the work may therefore be far from a real surface's, and so may the line-up where the crystals hardly bond.", "The joined cell has rearranged, moving an atom of Si in ZrSi₂ by 1.3 Å, and another search could end elsewhere."]}, "run_times": ["structure search with the learned potential PET-MAD and D3 (207 atoms): 688 s on 16 vCPUs (AMD EPYC).", "r²SCAN+rVV10 potentials and edges of a bulk crystal in our DFT code (2 atoms): 6 s on 16 vCPUs (Intel Xeon).", "HSE06 band edges of a bulk crystal in our DFT code (2 atoms): 8 s on 16 vCPUs (Intel Xeon).", "r²SCAN+rVV10 relaxation of a slab in our DFT code, 3 runs (63 to 207 atoms): 43 to 265 s each on 16 vCPUs (AMD EPYC, Intel Xeon).", "r²SCAN+rVV10 single point of a slab in our DFT code, 3 runs (63 to 207 atoms): 25 to 226 s each on 16 vCPUs (AMD EPYC)."]}